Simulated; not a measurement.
{"material": "Immm Sr₂PdO₃(001) on I4/mcm RbN₃(112)", "family": "junctions of semiconductors and insulators", "design": {"substrate": "RbN3", "film": "Sr2PdO3", "fit": 1}, "method": "One abrupt interface between two stoichiometric slabs in vacuum, at 0 K, with the film strained to the substrate. Indices are on the axes of each space group's standard setting. Each crystal was relaxed beforehand in r²SCAN+rVV10 in VASP. The learned potential PET-MAD ranked its faces and endings, and with D3 chose the arrangement, and but for magnetic metals and some other magnets set the film's thinning and inner displacements and each slab's far face, which DFT holds as they are. r²SCAN+rVV10 in our DFT code (PAW, 480 eV, dipole correction) relaxed up to 6 Å on each side of the interface, and the same atoms of each slab alone, for up to three pairs of endings. The values are those of the pair with the highest work of separation less the cost of its two cuts, which is the potential's less what the bare slabs gain in DFT. Band edges are those of the unstrained bulk crystals in HSE06, plus any spin–orbit shift from r²SCAN in VASP, lined up by the atoms' potentials in each slab's middle, and followed to the interface along any field there.", "check_against_measurements": {"summary": "The valence offsets were compared with published measurements on 103 pairs, whatever face was measured, and the conduction offsets on 40, many of them derived from measured gaps. They were 0.91 and 0.93 eV off (root mean square). Half of the valence offsets were within 0.38 eV, but 19 missed by over 1 eV, and the worst by 3.9 eV. Sorted afterwards, those with a face that is said to be made neutral by a partly filled plane, or with a warning of a field, did no better than predicting no change, and those with a gap of over 6 eV were about 1.2 eV off. The work and the dipole are unchecked. About a fifth of the library was added after this comparison: most of its magnets, ordered alloys and semimetals, every crystal of over 24 atoms, and those with Pr, Nd or a noble gas.", "properties": {"valence offset": {"bar": "missed, with a mean error in a change of 0.92 eV, against a bar of 0.35 and 1.76 for predicting no change", "least_change_taken_as_resolved": "0.95 eV"}, "conduction offset": {"bar": "missed, with a mean error in a change of 0.70 eV, against a bar of 0.35 and 1.42 for predicting no change", "least_change_taken_as_resolved": "0.95 eV"}}}, "known_limit": "Our DFT code often warns that a k-mesh, which is shifted off Γ, lacks the crystal's symmetry. For 107 bulk crystals with that warning, the HSE06 gaps were within 0.1 eV of VASP's. Its effect on the slabs is untested.", "warnings": ["Nothing tests how far the two crystals would react in time, or whether this interface could be grown. Other faces, endings or oxygen contents can give very different values."], "caution": "Some of these results are doubtful; see the notes after them.", "substrate": {"formula": "RbN3", "space_group": "I4/mcm", "lattice_lengths_A": [6.255, 6.255, 7.357], "face": "(112)", "cells_in_the_ending": 1, "outer_planes_before_relaxing": "N, Rb₂N₄ at 0.8 Å, N at 1.5 Å, N at 2.8 Å", "on_the_relaxed_bare_face": "each element's outermost atom lies at a depth of 0.0 Å for N and 0.5 Å for Rb", "hse06_gap_eV": 5.56, "r2scan_rvv10_gap_without_spin_orbit_coupling_eV": 4.67, "spin_orbit_coupling_included": true, "bare_ionisation_energy_eV": 5.43, "bare_electron_affinity_eV": -0.13}, "film": {"formula": "Sr2PdO3", "space_group": "Immm", "lattice_lengths_A": [3.518, 3.992, 12.779], "face": "(001)", "cells_in_the_ending": 1, "outer_planes_before_relaxing": "SrO, PdO at 2.0 Å", "on_the_relaxed_bare_face": "each element's outermost atom lies at a depth of 0.0 Å for O, 0.2 Å for Sr and 2.0 Å for Pd", "note": "The lattice lengths are the unstrained crystal's, and the bare levels the strained film's.", "hse06_gap_eV": 2.03, "r2scan_rvv10_gap_without_spin_orbit_coupling_eV": 0.57, "spin_orbit_coupling_included": true, "bare_ionisation_energy_eV": 3.96, "bare_electron_affinity_eV": 1.93}, "fit": "7 cells of Sr₂PdO₃(001) on 2 of RbN₃(112), with [120] along [1-10], in 101.8 Å² and 280 atoms; the film is strained by +4.5% and −1.0% in the plane and −0.5% along its normal", "values": {"valence_offset_eV": 1.54, "conduction_offset_eV": -1.99, "work_of_separation_J_per_m2": 0.5, "shortest_distance_across_A": 2.73, "interface_dipole_eV": 0.08, "alignment": "straddling (type I), with the lower conduction edge in Sr₂PdO₃ and the higher valence edge in Sr₂PdO₃"}, "standard_errors": {}, "definitions": {"valence_offset_eV": "The film's valence edge less the substrate's.", "conduction_offset_eV": "The film's conduction edge less the substrate's.", "work_of_separation_J_per_m2": "The energy to part the interface into two relaxed slabs, with the film still strained.", "shortest_distance_across_A": "The shortest distance between an atom of the substrate and one of the film.", "interface_dipole_eV": "How far joining raises the film's levels against the substrate's, from where a common vacuum level puts them."}, "search": ["the learned potential PET-MAD, with D3's dispersion, relaxed 32 placings, and has a work of separation of 0.51 J/m² for this one", "RbN₃ ends, before relaxing and in one cell of its face, in N, Rb₂N₄ at 0.8 Å, N at 1.5 Å, N at 2.8 Å", "Sr₂PdO₃ ends, before relaxing and in one cell of its face, in SrO, PdO at 2.0 Å"], "other_endings": [], "bonding": "shortest distance across 2.73 Å (O–Rb, the film's atom first); contacts within 1.17 times their covalent radii and 0.7 Å of both atoms' shortest: O–Rb 3.9 per nm² at 2.73–2.82 Å, Sr–N 7.9 per nm² at 2.75–3.10 Å", "structure": {"cell_A": [[0.0, 8.846, 0.0], [-11.506, 0.0, 0.0], [0.0, 0.0, 57.6]], "symbols": "N Rb Rb N N N N N N Rb Rb N N N N N N Rb Rb N N N N N N Rb Rb N N N N N N Rb Rb N N N N N N Rb Rb N N N N N N Rb Rb N N N N N N Rb Rb N N N N N N Rb Rb N N N N N N Rb Rb N N N N N N Rb Rb N N N N N N Rb Rb N N N N N N Rb Rb N N N N N N Rb Rb N N N N N O Sr Pd O Sr O O Sr Pd O Sr O O Sr Pd O Sr O O Sr Pd O Sr O O Sr Pd O Sr O O Sr Pd O Sr O O Sr Pd O Sr O O Sr Pd O Sr O O Sr Pd O Sr O O Sr Pd O Sr O O Sr Pd O Sr O O Sr Pd O Sr O O Sr Pd O Sr O O Sr Pd O Sr O O Sr Pd O Sr O O Sr Pd O Sr O O Sr Pd O Sr O O Sr Pd O Sr O O Sr Pd O Sr O O Sr Pd O Sr O O Sr Pd O Sr O O Sr Pd O Sr O O Sr Pd O Sr O O Sr Pd O Sr O O Sr Pd O Sr O O Sr Pd O Sr O O Sr Pd O Sr O O Sr Pd O Sr O", "substrate_atoms": 112, "positions_from_the_learned_potential_A": [[-5.63, 6.64, 7.05], [-3.81, 8.81, 7.48], [-3.81, 4.46, 7.48], [-0.89, 6.64, 7.63], [-0.91, 2.22, 7.57], [-0.91, 1.04, 7.58], [-0.91, 3.39, 7.56], [-1.92, 6.64, 8.22], [-3.48, 2.22, 9.49], [-1.46, 4.43, 10.36], [-1.46, 8.84, 10.36], [-4.35, 2.22, 10.29], [-4.33, 6.63, 10.33], [-4.33, 5.46, 10.34], [-4.33, 7.81, 10.33], [-5.2, 2.22, 11.1], [-1.05, 6.63, 12.45], [-4.83, 8.85, 13.21], [-4.83, 4.42, 13.21], [-1.96, 6.63, 13.21], [-1.96, 2.21, 13.21], [-1.96, 1.03, 13.21], [-1.96, 3.39, 13.21], [-2.87, 6.63, 13.97], [-4.45, 2.21, 15.28], [-2.48, 4.42, 16.04], [-2.48, 0.0, 16.04], [-5.36, 2.21, 16.04], [-5.36, 6.63, 16.04], [-5.36, 5.45, 16.04], [-5.36, 7.82, 16.04], [-0.51, 2.21, 16.79], [-2.09, 6.63, 18.11], [-0.13, 0.0, 18.87], [-0.13, 4.42, 18.87], [-3.0, 6.63, 18.87], [-3.0, 2.21, 18.87], [-3.0, 1.03, 18.87], [-3.0, 3.39, 18.87], [-3.91, 6.63, 19.62], [-5.4, 2.19, 20.97], [-3.51, 4.43, 21.81], [-3.56, 8.8, 21.71], [-0.64, 2.23, 21.6], [-0.64, 6.71, 21.75], [-0.59, 5.54, 21.76], [-0.68, 7.89, 21.75], [-1.62, 2.26, 22.25], [-3.05, 6.59, 24.11], [-1.26, 0.48, 24.54], [-0.7, 4.55, 24.54], [-3.97, 6.04, 24.58], [-3.72, 2.01, 24.92], [-4.3, 0.99, 24.84], [-3.11, 3.01, 25.0], [-4.91, 5.49, 25.01], [-11.38, 6.64, 7.05], [-9.56, 8.81, 7.48], [-9.56, 4.46, 7.48], [-6.65, 6.64, 7.63], [-6.66, 2.22, 7.57], [-6.66, 1.04, 7.58], [-6.66, 3.39, 7.56], [-7.67, 6.64, 8.22], [-9.24, 2.22, 9.49], [-7.21, 4.43, 10.36], [-7.21, 8.84, 10.36], [-10.1, 2.22, 10.29], [-10.08, 6.63, 10.33], [-10.08, 5.46, 10.34], [-10.09, 7.81, 10.33], [-10.96, 2.22, 11.1], [-6.8, 6.63, 12.45], [-10.59, 8.85, 13.21], [-10.59, 4.42, 13.21], [-7.71, 6.63, 13.21], [-7.71, 2.21, 13.21], [-7.71, 1.03, 13.21], [-7.71, 3.39, 13.21], [-8.62, 6.63, 13.97], [-10.2, 2.21, 15.28], [-8.23, 4.42, 16.04], [-8.23, 0.0, 16.04], [-11.11, 2.21, 16.04], [-11.11, 6.63, 16.04], [-11.11, 5.45, 16.04], [-11.11, 7.82, 16.04], [-6.27, 2.21, 16.79], [-7.85, 6.63, 18.11], [-5.88, 0.0, 18.87], [-5.88, 4.42, 18.87], [-8.76, 6.63, 18.87], [-8.76, 2.21, 18.87], [-8.76, 1.03, 18.87], [-8.76, 3.39, 18.87], [-9.67, 6.63, 19.62], [-11.16, 2.21, 20.96], [-9.29, 4.39, 21.64], [-9.27, 0.0, 21.75], [-6.41, 2.2, 21.56], [-6.46, 6.51, 21.69], [-6.45, 5.34, 21.8], [-6.47, 7.69, 21.6], [-7.42, 2.21, 22.16], [-8.93, 6.15, 24.6], [-6.46, 7.88, 24.58], [-7.11, 3.72, 24.63], [-9.96, 6.69, 24.79], [-9.36, 1.66, 24.87], [-8.37, 1.04, 24.98], [-10.33, 2.3, 24.75], [-11.0, 7.19, 25.0], [-10.55, 2.39, 50.55], [-1.52, 1.12, 50.39], [-10.55, 2.39, 48.53], [-9.73, 4.29, 48.58], [-8.1, 3.65, 46.66], [-10.55, 2.39, 46.48], [-8.09, 3.65, 44.22], [-10.55, 2.39, 44.05], [-8.09, 3.65, 42.18], [-8.91, 1.76, 42.18], [-10.55, 2.39, 40.31], [-8.09, 3.65, 40.14], [-10.55, 2.39, 37.86], [-1.51, 1.13, 37.69], [-10.55, 2.39, 35.83], [-9.73, 4.28, 35.83], [-8.09, 3.65, 33.96], [-10.55, 2.39, 33.79], [-9.74, 8.7, 31.55], [-10.55, 2.39, 31.34], [-9.74, 8.7, 29.5], [-8.91, 1.77, 29.45], [-10.57, 2.36, 27.6], [-1.51, 1.08, 27.42], [-2.33, 3.66, 50.55], [-4.8, 2.39, 50.39], [-2.33, 3.65, 48.53], [-1.52, 5.55, 48.58], [-11.38, 4.92, 46.66], [-2.33, 3.66, 46.48], [-11.38, 4.92, 44.22], [-2.34, 3.65, 44.05], [-11.38, 4.92, 42.18], [-0.69, 3.02, 42.18], [-2.34, 3.65, 40.31], [-11.38, 4.92, 40.14], [-2.34, 3.65, 37.86], [-4.8, 2.39, 37.69], [-2.34, 3.65, 35.83], [-1.51, 5.55, 35.83], [-11.38, 4.92, 33.96], [-2.34, 3.65, 33.79], [-1.51, 1.12, 31.5], [-2.33, 3.65, 31.35], [-1.51, 1.1, 29.46], [-0.7, 3.0, 29.43], [-2.42, 3.59, 27.62], [-4.84, 2.42, 27.53], [-0.69, 7.45, 50.55], [-3.16, 6.18, 50.39], [-0.69, 7.44, 48.53], [-11.38, 0.5, 48.58], [-9.74, 8.71, 46.66], [-0.69, 7.45, 46.48], [-9.73, 8.71, 44.22], [-0.69, 7.44, 44.05], [-9.73, 8.71, 42.18], [-10.55, 6.81, 42.18], [-0.69, 7.44, 40.31], [-9.73, 8.71, 40.14], [-0.69, 7.44, 37.86], [-3.16, 6.18, 37.69], [-0.69, 7.44, 35.83], [-11.38, 0.49, 35.83], [-9.73, 8.71, 33.96], [-0.69, 7.44, 33.79], [-11.38, 4.91, 31.5], [-0.68, 7.44, 31.34], [-11.39, 4.89, 29.46], [-10.54, 6.78, 29.42], [-0.68, 7.37, 27.6], [-3.1, 6.19, 27.51], [-5.62, 4.92, 50.55], [-8.09, 3.65, 50.39], [-5.62, 4.92, 48.53], [-4.8, 6.82, 48.58], [-3.17, 6.18, 46.66], [-5.62, 4.92, 46.48], [-3.16, 6.18, 44.22], [-5.62, 4.92, 44.05], [-3.16, 6.18, 42.18], [-3.98, 4.28, 42.18], [-5.62, 4.92, 40.31], [-3.16, 6.18, 40.14], [-5.62, 4.92, 37.86], [-8.09, 3.65, 37.69], [-5.62, 4.92, 35.83], [-4.8, 6.81, 35.83], [-3.16, 6.18, 33.96], [-5.62, 4.92, 33.79], [-4.81, 2.39, 31.55], [-5.63, 4.93, 31.35], [-4.84, 2.41, 29.51], [-3.96, 4.29, 29.48], [-5.52, 5.01, 27.61], [-8.05, 3.68, 27.42], [-3.97, 8.71, 50.55], [-6.45, 7.44, 50.39], [-3.98, 8.71, 48.53], [-3.16, 1.76, 48.58], [-1.52, 1.13, 46.66], [-3.97, 8.71, 46.48], [-1.51, 1.13, 44.22], [-3.98, 8.71, 44.05], [-1.51, 1.13, 42.18], [-2.34, 8.08, 42.18], [-3.98, 8.71, 40.31], [-1.51, 1.13, 40.14], [-3.98, 8.71, 37.86], [-6.44, 7.44, 37.69], [-3.98, 8.71, 35.83], [-3.16, 1.76, 35.83], [-1.51, 1.13, 33.96], [-3.98, 8.71, 33.79], [-3.15, 6.19, 31.54], [-3.97, 8.71, 31.34], [-3.13, 6.18, 29.5], [-2.33, 8.07, 29.45], [-3.98, 8.74, 27.59], [-6.43, 7.5, 27.44], [-8.9, 6.18, 50.55], [-11.38, 4.92, 50.39], [-8.91, 6.18, 48.53], [-8.09, 8.08, 48.58], [-6.45, 7.44, 46.66], [-8.91, 6.18, 46.48], [-6.44, 7.44, 44.22], [-8.91, 6.18, 44.05], [-6.44, 7.44, 42.18], [-7.27, 5.55, 42.18], [-8.91, 6.18, 40.31], [-6.44, 7.44, 40.14], [-8.91, 6.18, 37.86], [-11.38, 4.92, 37.69], [-8.91, 6.18, 35.83], [-8.09, 8.08, 35.83], [-6.44, 7.44, 33.96], [-8.91, 6.18, 33.79], [-8.08, 3.66, 31.5], [-8.91, 6.18, 31.33], [-8.07, 3.67, 29.45], [-7.26, 5.57, 29.41], [-8.9, 6.18, 27.58], [-11.41, 4.86, 27.43], [-7.26, 1.13, 50.55], [-9.74, 8.71, 50.39], [-7.26, 1.13, 48.53], [-6.45, 3.02, 48.58], [-4.81, 2.39, 46.66], [-7.26, 1.13, 46.48], [-4.8, 2.39, 44.22], [-7.27, 1.13, 44.05], [-4.8, 2.39, 42.18], [-5.62, 0.49, 42.18], [-7.27, 1.13, 40.31], [-4.8, 2.39, 40.14], [-7.27, 1.13, 37.86], [-9.73, 8.71, 37.69], [-7.27, 1.13, 35.83], [-6.44, 3.02, 35.83], [-4.8, 2.39, 33.96], [-7.27, 1.13, 33.79], [-6.46, 7.44, 31.51], [-7.27, 1.13, 31.35], [-6.45, 7.47, 29.47], [-5.6, 0.49, 29.45], [-7.3, 1.13, 27.62], [-9.72, 8.7, 27.53]], "relaxed_positions_A": [[-5.63, 6.64, 7.05], [-3.81, 8.81, 7.48], [-3.81, 4.46, 7.48], [-0.89, 6.64, 7.63], [-0.91, 2.22, 7.57], [-0.91, 1.04, 7.58], [-0.91, 3.39, 7.56], [-1.92, 6.64, 8.22], [-3.48, 2.22, 9.49], [-1.46, 4.43, 10.36], [-1.46, 8.84, 10.36], [-4.35, 2.22, 10.29], [-4.33, 6.63, 10.33], [-4.33, 5.46, 10.34], [-4.33, 7.81, 10.33], [-5.2, 2.22, 11.1], [-1.05, 6.63, 12.45], [-4.83, 8.85, 13.21], [-4.83, 4.42, 13.21], [-1.96, 6.63, 13.21], [-1.96, 2.21, 13.21], [-1.96, 1.03, 13.21], [-1.96, 3.39, 13.21], [-2.87, 6.63, 13.97], [-4.45, 2.21, 15.28], [-2.48, 4.42, 16.04], [-2.48, 0.0, 16.04], [-5.36, 2.21, 16.04], [-5.36, 6.63, 16.04], [-5.36, 5.45, 16.04], [-5.36, 7.82, 16.04], [-0.51, 2.21, 16.79], [-2.09, 6.63, 18.11], [-0.13, 0.0, 18.87], [-0.13, 4.42, 18.87], [-3.0, 6.63, 18.87], [-3.0, 2.21, 18.87], [-3.0, 1.03, 18.87], [-3.0, 3.39, 18.87], [-3.91, 6.63, 19.62], [-5.42, 2.2, 20.91], [-3.52, 4.41, 21.79], [-3.59, 8.81, 21.69], [-0.66, 2.21, 21.49], [-0.68, 6.71, 21.67], [-0.63, 5.54, 21.67], [-0.73, 7.89, 21.66], [-1.65, 2.22, 22.11], [-3.04, 6.66, 23.98], [-1.26, 0.51, 24.46], [-0.64, 4.65, 24.5], [-3.95, 6.05, 24.41], [-3.7, 2.1, 24.69], [-4.34, 1.11, 24.56], [-3.03, 3.05, 24.8], [-4.88, 5.43, 24.8], [-11.38, 6.64, 7.05], [-9.56, 8.81, 7.48], [-9.56, 4.46, 7.48], [-6.65, 6.64, 7.63], [-6.66, 2.22, 7.57], [-6.66, 1.04, 7.58], [-6.66, 3.39, 7.56], [-7.67, 6.64, 8.22], [-9.24, 2.22, 9.49], [-7.21, 4.43, 10.36], [-7.21, 8.84, 10.36], [-10.1, 2.22, 10.29], [-10.08, 6.63, 10.33], [-10.08, 5.46, 10.34], [-10.09, 7.81, 10.33], [-10.96, 2.22, 11.1], [-6.8, 6.63, 12.45], [-10.59, 8.85, 13.21], [-10.59, 4.42, 13.21], [-7.71, 6.63, 13.21], [-7.71, 2.21, 13.21], [-7.71, 1.03, 13.21], [-7.71, 3.39, 13.21], [-8.62, 6.63, 13.97], [-10.2, 2.21, 15.28], [-8.23, 4.42, 16.04], [-8.23, 0.0, 16.04], [-11.11, 2.21, 16.04], [-11.11, 6.63, 16.04], [-11.11, 5.45, 16.04], [-11.11, 7.82, 16.04], [-6.27, 2.21, 16.79], [-7.85, 6.63, 18.11], [-5.88, 0.0, 18.87], [-5.88, 4.42, 18.87], [-8.76, 6.63, 18.87], [-8.76, 2.21, 18.87], [-8.76, 1.03, 18.87], [-8.76, 3.39, 18.87], [-9.67, 6.63, 19.62], [-11.16, 2.21, 20.87], [-9.3, 4.43, 21.65], [-9.33, -0.01, 21.81], [-6.45, 2.2, 21.48], [-6.49, 6.51, 21.62], [-6.45, 5.34, 21.7], [-6.53, 7.69, 21.54], [-7.48, 2.2, 22.04], [-8.86, 6.1, 24.36], [-6.39, 7.87, 24.51], [-7.05, 3.61, 24.58], [-9.86, 6.71, 24.53], [-9.36, 1.62, 24.67], [-8.39, 0.98, 24.81], [-10.33, 2.28, 24.52], [-10.86, 7.29, 24.72], [-10.55, 2.41, 50.34], [-1.52, 1.14, 50.18], [-10.56, 2.41, 48.32], [-9.74, 4.3, 48.37], [-8.1, 3.67, 46.45], [-10.55, 2.41, 46.28], [-8.09, 3.67, 44.01], [-10.56, 2.4, 43.84], [-8.09, 3.67, 41.97], [-8.91, 1.77, 41.97], [-10.56, 2.4, 40.11], [-8.09, 3.67, 39.94], [-10.56, 2.4, 37.66], [-1.52, 1.14, 37.49], [-10.56, 2.4, 35.62], [-9.73, 4.3, 35.62], [-8.09, 3.67, 33.75], [-10.56, 2.4, 33.58], [-9.74, 8.71, 31.35], [-10.56, 2.4, 31.14], [-9.75, 8.72, 29.3], [-8.93, 1.78, 29.27], [-10.55, 2.39, 27.42], [-1.54, 1.09, 27.2], [-2.33, 3.67, 50.34], [-4.81, 2.4, 50.18], [-2.34, 3.67, 48.32], [-1.52, 5.57, 48.37], [-11.39, 4.93, 46.45], [-2.33, 3.67, 46.28], [-11.38, 4.93, 44.01], [-2.34, 3.67, 43.84], [-11.38, 4.93, 41.97], [-0.69, 3.04, 41.97], [-2.34, 3.67, 40.11], [-11.38, 4.93, 39.94], [-2.34, 3.67, 37.66], [-4.8, 2.4, 37.49], [-2.34, 3.67, 35.62], [-1.52, 5.56, 35.62], [-11.38, 4.93, 33.75], [-2.34, 3.67, 33.58], [-1.5, 1.14, 31.3], [-2.34, 3.67, 31.15], [-1.51, 1.12, 29.25], [-0.71, 3.02, 29.22], [-2.43, 3.61, 27.44], [-4.86, 2.44, 27.3], [-0.69, 7.46, 50.34], [-3.16, 6.19, 50.18], [-0.69, 7.46, 48.32], [-11.38, 0.51, 48.37], [-9.74, 8.72, 46.45], [-0.69, 7.46, 46.28], [-9.73, 8.72, 44.01], [-0.69, 7.46, 43.84], [-9.73, 8.72, 41.97], [-10.56, 6.83, 41.97], [-0.69, 7.46, 40.11], [-9.73, 8.72, 39.94], [-0.69, 7.46, 37.66], [-3.16, 6.2, 37.49], [-0.69, 7.46, 35.62], [-11.38, 0.51, 35.62], [-9.73, 8.72, 33.75], [-0.69, 7.46, 33.58], [-11.38, 4.92, 31.3], [-0.69, 7.45, 31.15], [-11.39, 4.91, 29.25], [-10.54, 6.8, 29.23], [-0.67, 7.41, 27.43], [-3.13, 6.21, 27.29], [-5.62, 4.94, 50.34], [-8.1, 3.67, 50.18], [-5.62, 4.93, 48.32], [-4.81, 6.83, 48.37], [-3.17, 6.2, 46.45], [-5.62, 4.93, 46.28], [-3.16, 6.2, 44.01], [-5.63, 4.93, 43.84], [-3.16, 6.2, 41.97], [-3.98, 4.3, 41.97], [-5.63, 4.93, 40.11], [-3.16, 6.2, 39.94], [-5.63, 4.93, 37.66], [-8.09, 3.67, 37.49], [-5.63, 4.93, 35.62], [-4.8, 6.83, 35.62], [-3.16, 6.2, 33.75], [-5.63, 4.93, 33.58], [-4.81, 2.4, 31.35], [-5.64, 4.94, 31.15], [-4.84, 2.43, 29.31], [-3.98, 4.31, 29.29], [-5.51, 5.04, 27.44], [-8.09, 3.66, 27.2], [-3.98, 8.73, 50.34], [-6.45, 7.46, 50.18], [-3.98, 8.72, 48.32], [-3.16, 1.78, 48.37], [-1.52, 1.14, 46.45], [-3.98, 8.73, 46.28], [-1.52, 1.14, 44.01], [-3.98, 8.72, 43.84], [-1.52, 1.14, 41.97], [-2.34, 8.09, 41.97], [-3.98, 8.72, 40.11], [-1.52, 1.14, 39.94], [-3.98, 8.72, 37.66], [-6.45, 7.46, 37.49], [-3.98, 8.72, 35.62], [-3.16, 1.77, 35.62], [-1.52, 1.14, 33.75], [-3.98, 8.72, 33.58], [-3.15, 6.21, 31.35], [-3.98, 8.73, 31.15], [-3.14, 6.2, 29.3], [-2.33, 8.09, 29.25], [-3.97, 8.78, 27.42], [-6.43, 7.51, 27.22], [-8.91, 6.2, 50.34], [-11.38, 4.93, 50.18], [-8.91, 6.2, 48.32], [-8.09, 8.09, 48.37], [-6.46, 7.46, 46.45], [-8.91, 6.2, 46.28], [-6.45, 7.46, 44.01], [-8.91, 6.2, 43.84], [-6.45, 7.46, 41.97], [-7.27, 5.56, 41.97], [-8.91, 6.2, 40.11], [-6.45, 7.46, 39.94], [-8.91, 6.2, 37.66], [-11.38, 4.93, 37.49], [-8.91, 6.2, 35.62], [-8.09, 8.09, 35.62], [-6.45, 7.46, 33.75], [-8.91, 6.2, 33.58], [-8.08, 3.69, 31.3], [-8.91, 6.2, 31.14], [-8.08, 3.68, 29.25], [-7.27, 5.58, 29.19], [-8.91, 6.2, 27.39], [-11.41, 4.9, 27.2], [-7.26, 1.14, 50.34], [-9.74, 8.72, 50.18], [-7.27, 1.14, 48.32], [-6.45, 3.04, 48.37], [-4.81, 2.4, 46.45], [-7.26, 1.14, 46.28], [-4.8, 2.4, 44.01], [-7.27, 1.14, 43.84], [-4.8, 2.4, 41.97], [-5.63, 0.51, 41.97], [-7.27, 1.14, 40.11], [-4.8, 2.4, 39.94], [-7.27, 1.14, 37.66], [-9.73, 8.72, 37.49], [-7.27, 1.14, 35.62], [-6.45, 3.04, 35.62], [-4.8, 2.4, 33.75], [-7.27, 1.14, 33.58], [-6.46, 7.45, 31.3], [-7.28, 1.15, 31.16], [-6.46, 7.48, 29.26], [-5.61, 0.51, 29.26], [-7.31, 1.14, 27.46], [-9.75, 8.72, 27.31]], "largest_force_eV_per_A": 0.054}, "notes_on_the_results": {"warnings": ["The joined cell has rearranged, moving an atom of N in RbN₃ by 1.4 Å, and another search could end elsewhere."]}, "run_times": ["structure search with the learned potential PET-MAD and D3 (280 atoms): 1,506 s on 16 vCPUs (AMD EPYC).", "r²SCAN+rVV10 potentials and edges of a bulk crystal in our DFT code, 2 runs (6 to 8 atoms): 5 to 7 s each on 16 vCPUs (AMD EPYC).", "HSE06 band edges of a bulk crystal in our DFT code, 2 runs (6 to 8 atoms): 7 to 12 s each on 16 vCPUs (AMD EPYC).", "r²SCAN+rVV10 relaxation of a slab in our DFT code, 3 runs (112 to 280 atoms): 153 to 2,646 s each on 16 vCPUs (Intel Xeon).", "r²SCAN+rVV10 single point of a slab in our DFT code (280 atoms): 376 s on 60 vCPUs (Intel Xeon).", "r²SCAN+rVV10 single point of a slab in our DFT code, 2 runs (112 to 168 atoms): 78 to 135 s each on 16 vCPUs (Intel Xeon)."]}